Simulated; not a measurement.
{"series": "Single impacts of Ar on a monolayer of WS₂, along the normal, aimed at a point 0.1 Å from the middle of the widest gap between the top atoms", "what_changes": "the impact's energy", "about": "These values are gathered from the members' own records, and the series may have further members that aren't given here. A pair of members is compared in the methods that have both. The methods disagree on it if two put it in opposite orders, each by more than any stated margin, and it's otherwise too close to tell if one is within that margin. Signs are counted likewise. A percentage is null where the mean size is within the margin. Agreement between methods doesn't show that they're right.", "quantities": [{"quantity": "the share of its energy that the projectile takes away, in %", "methods_and_checks": ["Each value is from one trajectory of a neutral atom into a slab at rest, by Born–Oppenheimer dynamics in VASP in the functional that is named. It hasn't been checked against measurements. The periodic cells are small, which can change what leaves and the damage. Such cells were tested against much larger ones with Ar, on a learned potential. Where either cell lost an atom off its top, both lost as many in about 70%. The counts of broken bonds differed by 28% of their mean. Bonds are judged by distance."], "members": [{"member": "15 eV", "note": "In r²SCAN: The Ar is reflected, and keeps 8.21 eV (54.7% of its energy). Nothing else leaves within 177 fs. No bond is left broken or new.", "r²SCAN": 54.7}, {"member": "25 eV", "note": "In r²SCAN: The Ar is reflected, and keeps 11.64 eV (46.5% of its energy). Nothing else leaves within 343 fs. No bond is left broken or new.", "r²SCAN": 46.5}, {"member": "35 eV", "note": "In r²SCAN: The Ar is reflected, and keeps 4.97 eV (14.2% of its energy). Nothing else leaves within 703 fs. An atom was still fast at the end, so the slab wasn't relaxed. Its own record lists a doubt.", "r²SCAN": 14.2}, {"member": "50 eV", "note": "In r²SCAN: The Ar goes right through the slab, and keeps 13.33 eV (26.7% of its energy). Knocked off the top: S and S₂. Once relaxed, the slab's remaining atoms are within 0.3 Å of their places, and no bond between them is broken or new.", "r²SCAN": 26.7}]}, {"quantity": "the projectile's greatest depth beneath the host's highest atom, in Å", "methods_and_checks": ["Each value is from one trajectory of a neutral atom into a slab at rest, by Born–Oppenheimer dynamics in VASP in the functional that is named. It hasn't been checked against measurements."], "members": [{"member": "15 eV", "r²SCAN": -0.43}, {"member": "25 eV", "r²SCAN": 0.42}, {"member": "35 eV", "note": "Its own record lists a doubt.", "r²SCAN": 1.92}, {"member": "50 eV", "note": "It goes right through the slab."}]}, {"quantity": "the greatest kinetic energy of any of the slab's atoms, in eV", "methods_and_checks": ["Each value is from one trajectory of a neutral atom into a slab at rest, by Born–Oppenheimer dynamics in VASP in the functional that is named. It hasn't been checked against measurements."], "members": [{"member": "15 eV", "r²SCAN": 1.13}, {"member": "25 eV", "r²SCAN": 2.26}, {"member": "35 eV", "note": "Its own record lists a doubt.", "r²SCAN": 3.21}, {"member": "50 eV", "r²SCAN": 5.67}]}, {"quantity": "the potential energy at the step with the greatest force on the projectile, in eV", "methods_and_checks": ["Single points in VASP on structures from one r²SCAN trajectory for each member, counted from the slab at rest and the projectile far away. All the methods share those structures, and what an impact leaves is partly chance, so their agreement doesn't make a jump between members a trend. No such energy has been checked against a measurement."], "members": [{"member": "15 eV", "r²SCAN": 8.64, "r²SCAN+rVV10": 8.45, "PBEsol": 7.72, "RPBE": 9.09, "HSE06": 8.49}, {"member": "25 eV", "r²SCAN": 11.3, "r²SCAN+rVV10": 11.1, "PBEsol": 10.21, "RPBE": 11.69}, {"member": "35 eV", "note": "Its own record lists a doubt.", "r²SCAN": 12.12, "r²SCAN+rVV10": 11.93, "PBEsol": 10.99, "RPBE": 12.47}, {"member": "50 eV", "r²SCAN": 12.78, "r²SCAN+rVV10": 12.58, "PBEsol": 11.62, "RPBE": 13.1}], "agreement": {"margin": 0.2, "all methods": {"on_each_member's_sign": {"agree": 4, "disagree": 0}, "on_each_pair's_order": {"agree": 6, "disagree": 0}}, "r²SCAN+rVV10 against r²SCAN": {"on_each_member's_sign": {"agree": 4, "disagree": 0}, "on_each_pair's_order": {"agree": 6, "disagree": 0}, "mean_difference": -0.195, "mean_absolute_difference_as_percent_of_the_mean_size": 1.7, "mean_absolute_difference_in_changes_between_members_as_percent_of_their_mean_size": 0.3}, "PBEsol against r²SCAN": {"on_each_member's_sign": {"agree": 4, "disagree": 0}, "on_each_pair's_order": {"agree": 6, "disagree": 0}, "mean_difference": -1.07, "mean_absolute_difference_as_percent_of_the_mean_size": 9.6, "mean_absolute_difference_in_changes_between_members_as_percent_of_their_mean_size": 5.7}, "RPBE against r²SCAN": {"on_each_member's_sign": {"agree": 4, "disagree": 0}, "on_each_pair's_order": {"agree": 6, "disagree": 0}, "mean_difference": 0.377, "mean_absolute_difference_as_percent_of_the_mean_size": 3.4, "mean_absolute_difference_in_changes_between_members_as_percent_of_their_mean_size": 3.2}}}]}